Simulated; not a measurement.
{"material": "C2/c Pd₅B₂(100) on F-43m GaAs(110)", "family": "metals on semiconductors and insulators", "design": {"substrate": "GaAs", "film": "Pd5B2", "fit": 1}, "method": "One abrupt interface between two stoichiometric slabs in vacuum, at 0 K, with the film strained to the substrate. Indices are on the axes of each space group's standard setting. Each crystal was relaxed beforehand in r²SCAN+rVV10 in VASP. The learned potential PET-MAD ranked its faces and endings, and with D3 chose the arrangement, and but for magnetic metals and some other magnets set the film's thinning and inner displacements and each slab's far face, which DFT holds as they are. r²SCAN+rVV10 in our DFT code (PAW, 480 eV, dipole correction) relaxed up to 6 Å on each side of the interface, and the same atoms of each slab alone, for up to three pairs of endings. The values are those of the pair with the highest work of separation less the cost of its two cuts, which is the potential's less what the bare slabs gain in DFT. Band edges are those of the unstrained bulk crystals in HSE06, plus any spin–orbit shift from r²SCAN in VASP, lined up by the atoms' potentials in each slab's middle, and followed to the interface along any field there.", "check_against_measurements": {"summary": "The barriers were compared with published measurements on 249 pairs, whatever face was measured and with a pair's two barriers related by its measured gap, and were 0.45 eV off for electrons and 0.53 for holes (root mean square), with the largest misses on wide gaps. Their differences between two substrates under one metal beat predicting none, though for electrons only narrowly without the gaps of over 5 eV, but those between two metals on one substrate didn't: they were 0.44 eV off against 0.38, though 70% of those measured at 0.2 eV or more had the right sign. The works were compared with those of 62 pairs, mostly from liquid drops on ceramics or glass and then raised by 28% (the median by which the solid metals' calculated surface energies exceed their liquids' measured surface tensions), and were 0.76 J/m² too high on average, most of all on nitrides, SiC and diamond, and their differences were worse than predicting none (1.04 against 0.54 J/m²). The dipole is unchecked. Where two metals' barriers were calculated to differ by 0.65 eV or more, the measured difference was typically a third of that, so a ranking of metals is the calculation's, and may not hold in real contacts. The 25 electron barriers that were calculated at 0.6 eV or less, with 1.5 eV or more for holes, were 0.5 eV too low on average. About a fifth of the library was added after this comparison: most of its magnets, ordered alloys and semimetals, every crystal of over 24 atoms, and those with Pr, Nd or a noble gas. Eleven electron barriers with those metals, seven of them Cr's, were then 0.77 eV off, or 0.43 without Cr on BN, which was 2.2 eV too low. Three more were stopped unfinished.", "properties": {"electron barrier": {"bar": "missed, with an error in a change of substrate of 0.63 eV, against a bar of 0.40 and 1.31 for predicting no change", "least_change_taken_as_resolved": "0.65 eV"}, "hole barrier": {"bar": "missed, with an error in a change of substrate of 0.80 eV, against a bar of 0.40 and 1.71 for predicting no change", "least_change_taken_as_resolved": "0.8 eV"}}, "failed": {"a barrier's change between two metals on one substrate": "an error of 0.44 eV, against a bar of 0.40 and 0.38 for predicting no change", "work of separation": "an error in a change of 1.04 J/m², against a bar of 0.45 and 0.54 for predicting no change"}}, "known_limit": "Against measurements of liquid metals on crystals with a gap, this method's works of separation did worse than predicting no change. They are those of ideal, clean faces, and can be many times the measured ones, above all on diamond, SiC and nitrides. Our DFT code often warns that a k-mesh, which is shifted off Γ, lacks the crystal's symmetry. For 107 bulk crystals with that warning, the HSE06 gaps were within 0.1 eV of VASP's. Its effect on the slabs is untested.", "warnings": ["Nothing tests how far the two crystals would react in time, or whether this interface could be grown. Other faces, endings or oxygen contents can give very different values."], "caution": "Some of these results are doubtful; see the notes after them.", "substrate": {"formula": "GaAs", "space_group": "F-43m", "lattice_lengths_A": [5.65, 5.65, 5.65], "face": "(110)", "cells_in_the_ending": 1, "outer_planes_before_relaxing": "GaAs, GaAs at 2.0 Å", "on_the_relaxed_bare_face": "each element's outermost atom lies at a depth of 0.0 Å for As and 0.7 Å for Ga", "hse06_gap_eV": 1.31, "r2scan_rvv10_gap_without_spin_orbit_coupling_eV": 1.02, "spin_orbit_coupling_included": true, "bare_ionisation_energy_eV": 5.17, "bare_electron_affinity_eV": 3.86}, "film": {"formula": "Pd5B2", "space_group": "C2/c", "lattice_lengths_A": [12.818, 4.963, 5.477], "face": "(100)", "cells_in_the_ending": 1, "outer_planes_before_relaxing": "Pd₂, Pd₂B₂ at 1.4 Å, Pd₂ at 2.7 Å", "on_the_relaxed_bare_face": "each element's outermost atom lies at a depth of 0.0 Å for Pd and 1.2 Å for B", "note": "The lattice lengths are the unstrained crystal's, and the bare levels the strained film's.", "bare_work_function_eV": 4.48}, "fit": "4 cells of Pd₅B₂(100) on 5 of GaAs(110), with [001] along [001], in 112.9 Å² and 232 atoms; the film is strained by +3.2% and +0.6% in the plane and −1.5% along its normal", "values": {"electron_barrier_eV": 0.76, "hole_barrier_eV": 0.54, "work_of_separation_J_per_m2": 1.86, "shortest_distance_across_A": 2.39, "interface_dipole_eV": -0.14}, "standard_errors": {"work_of_separation_J_per_m2": 0.05, "interface_dipole_eV": 0.17}, "definitions": {"electron_barrier_eV": "The substrate's conduction edge less the Fermi level.", "hole_barrier_eV": "The Fermi level less the substrate's valence edge.", "work_of_separation_J_per_m2": "The energy to part the interface into two relaxed slabs, with the film still strained.", "shortest_distance_across_A": "The shortest distance between an atom of the substrate and one of the film.", "interface_dipole_eV": "How far joining raises the film's levels against the substrate's, from where a common vacuum level puts them.", "standard_errors": "Rough allowances for tied endings, a field in a slab, charge in r²SCAN's bands or a semimetal's gap on the k-mesh. They aren't statistical, and leave out the method's own error."}, "search": ["the learned potential PET-MAD, with D3's dispersion, relaxed 48 placings of 3 pairs of endings, and has a work of separation of 1.70 J/m² for this one", "GaAs ends, before relaxing and in one cell of its face, in GaAs, GaAs at 2.0 Å", "Pd₅B₂ ends, before relaxing and in one cell of its face, in Pd₂, Pd₂B₂ at 1.4 Å, Pd₂ at 2.7 Å"], "other_endings": ["in the same DFT with Pd₅B₂ ending in Pd₂, Pd₂B₂ at 1.3 Å, Pd₂ at 2.7 Å, which ranks 0.02 J/m² behind: electron barrier 0.76 eV, hole barrier 0.55 eV, dipole +0.19 eV and work of separation 1.76 J/m², with a bare work function of 4.80 eV for Pd₅B₂ and Pd–Ga nearest across (its joined cell's furthest atom, of Pd, moved 1.57 Å; less sure, for a rearranged joined cell and a rearranged bare slab)", "in the same DFT with Pd₅B₂ ending in Pd₂B₂, Pd₂ at 1.5 Å, Pd₂ at 2.4 Å, which ranks 0.50 J/m² behind: electron barrier 0.67 eV, hole barrier 0.63 eV, dipole +0.36 eV and work of separation 1.32 J/m², with a bare work function of 4.90 eV for Pd₅B₂ and B–As nearest across (its joined cell's furthest atom, of B, moved 0.41 Å)", "another pair of endings ties with the first, in this ranking or in the potential's alone, so its values could have come first"], "bonding": "shortest distance across 2.39 Å (Pd–Ga, the film's atom first); contacts within 1.17 times their covalent radii and 0.7 Å of both atoms' shortest: Pd–Ga 12.4 per nm² at 2.39–2.91 Å, Pd–As 9.7 per nm² at 2.43–3.00 Å", "structure": {"cell_A": [[0.0, 5.65, 0.0], [-19.975, 0.0, 0.0], [0.0, 0.0, 50.4]], "symbols": "Ga As Ga As Ga As Ga As Ga As Ga As Ga As Ga As Ga As Ga As Ga As Ga As Ga As Ga As Ga As Ga As Ga As Ga As Ga As Ga As Ga As Ga As Ga As Ga As Ga As Ga As Ga As Ga As Ga As Ga As Ga As Ga As Ga As Ga As Ga As Ga As Ga As Ga As Ga As Ga As Ga As Ga As Ga As Ga As Ga As Ga As Ga As Ga As Ga As Ga As Ga As Ga As Ga As Ga As Ga As Ga As Ga As Ga As Ga As Ga As Pd Pd B B Pd Pd Pd Pd Pd Pd B B Pd Pd Pd Pd B B Pd Pd Pd Pd Pd Pd B B Pd Pd Pd Pd B B Pd Pd Pd Pd Pd Pd B B Pd Pd Pd Pd B B Pd Pd Pd Pd Pd Pd B B Pd Pd Pd Pd B B Pd Pd Pd Pd Pd Pd B B Pd Pd Pd Pd B B Pd Pd Pd Pd Pd Pd B B Pd Pd Pd Pd B B Pd Pd Pd Pd Pd Pd B B Pd Pd Pd Pd B B Pd Pd Pd Pd Pd Pd B B Pd Pd", "substrate_atoms": 120, "positions_from_the_learned_potential_A": [[-13.99, 2.42, 8.21], [-15.99, 1.23, 7.55], [-15.98, 0.01, 9.7], [-13.98, 4.25, 9.8], [-13.98, 2.81, 11.8], [-15.98, 1.39, 11.76], [-15.98, 0.0, 13.78], [-13.98, 4.24, 13.78], [-13.98, 2.82, 15.78], [-15.98, 1.41, 15.78], [-15.98, 0.0, 17.77], [-13.98, 4.24, 17.77], [-13.98, 2.82, 19.77], [-15.98, 1.41, 19.77], [-15.98, 0.0, 21.77], [-13.98, 4.24, 21.77], [-13.98, 2.82, 23.77], [-15.98, 1.41, 23.77], [-15.97, 0.04, 25.82], [-13.99, 4.24, 25.82], [-13.97, 2.88, 27.88], [-15.98, 1.46, 27.87], [-15.8, 0.3, 30.04], [-14.14, 4.1, 30.04], [-9.99, 2.42, 8.21], [-11.99, 1.23, 7.55], [-11.99, 0.01, 9.7], [-9.99, 4.25, 9.8], [-9.99, 2.81, 11.8], [-11.99, 1.39, 11.76], [-11.98, 0.0, 13.78], [-9.99, 4.24, 13.78], [-9.99, 2.82, 15.78], [-11.98, 1.41, 15.78], [-11.98, 0.0, 17.77], [-9.99, 4.24, 17.77], [-9.99, 2.82, 19.77], [-11.98, 1.41, 19.77], [-11.98, 0.0, 21.77], [-9.99, 4.24, 21.77], [-9.99, 2.82, 23.77], [-11.98, 1.41, 23.77], [-12.01, 0.0, 25.76], [-10.0, 4.27, 25.72], [-10.02, 2.83, 27.66], [-12.0, 1.43, 27.76], [-11.37, 0.44, 29.88], [-10.0, 4.05, 29.8], [-6.0, 2.42, 8.21], [-8.0, 1.23, 7.55], [-7.99, 0.01, 9.7], [-6.0, 4.25, 9.8], [-5.99, 2.81, 11.8], [-7.99, 1.39, 11.76], [-7.99, 0.0, 13.78], [-5.99, 4.24, 13.78], [-5.99, 2.82, 15.78], [-7.99, 1.41, 15.78], [-7.99, 0.0, 17.77], [-5.99, 4.24, 17.77], [-5.99, 2.82, 19.77], [-7.99, 1.41, 19.77], [-7.99, 0.0, 21.77], [-5.99, 4.24, 21.77], [-5.99, 2.82, 23.77], [-7.99, 1.41, 23.77], [-8.0, 5.64, 25.7], [-5.99, 4.26, 25.71], [-5.97, 2.78, 27.62], [-8.01, 1.45, 27.62], [-8.03, 5.38, 29.27], [-5.98, 4.09, 29.66], [-2.0, 2.42, 8.21], [-4.0, 1.23, 7.55], [-4.0, 0.01, 9.7], [-2.0, 4.25, 9.8], [-2.0, 2.81, 11.8], [-4.0, 1.39, 11.76], [-3.99, 0.0, 13.78], [-2.0, 4.24, 13.78], [-2.0, 2.82, 15.78], [-3.99, 1.41, 15.78], [-3.99, 0.0, 17.77], [-2.0, 4.24, 17.77], [-2.0, 2.82, 19.77], [-3.99, 1.41, 19.77], [-3.99, 0.0, 21.77], [-2.0, 4.24, 21.77], [-2.0, 2.82, 23.77], [-3.99, 1.41, 23.77], [-3.99, 0.02, 25.79], [-2.01, 4.23, 25.73], [-1.93, 2.75, 27.64], [-3.98, 1.4, 27.84], [-4.34, 0.2, 30.0], [-1.33, 4.06, 29.61], [-17.98, 2.42, 8.21], [-0.01, 1.23, 7.55], [-0.0, 0.01, 9.7], [-17.98, 4.25, 9.8], [-17.98, 2.81, 11.8], [-0.0, 1.39, 11.76], [-19.97, 0.0, 13.78], [-17.98, 4.24, 13.78], [-17.98, 2.82, 15.78], [0.0, 1.41, 15.78], [0.0, 0.0, 17.77], [-17.98, 4.24, 17.77], [-17.98, 2.82, 19.77], [-19.97, 1.41, 19.77], [0.0, 0.0, 21.77], [-17.98, 4.24, 21.77], [-17.98, 2.82, 23.77], [0.0, 1.41, 23.77], [-19.96, 5.59, 25.76], [-17.95, 4.23, 25.79], [-18.04, 2.79, 27.77], [-19.97, 1.3, 27.8], [-0.15, 0.82, 30.28], [-18.75, 3.87, 29.91], [-0.04, 5.63, 42.85], [-19.32, 2.8, 42.85], [-0.66, 3.83, 41.63], [-18.7, 1.01, 41.63], [-1.86, 1.98, 41.89], [-17.5, 4.8, 41.89], [-19.55, 2.43, 40.23], [-19.78, 5.26, 40.24], [-17.36, 0.81, 39.41], [-2.0, 3.63, 39.41], [-18.5, 4.86, 38.61], [-0.86, 2.04, 38.61], [-19.33, 3.23, 37.63], [-0.01, 0.41, 37.63], [-17.49, 5.13, 36.73], [-1.86, 2.31, 36.73], [-18.25, 3.59, 35.57], [-1.11, 0.75, 35.54], [-19.24, 1.75, 35.17], [-0.11, 4.55, 35.13], [-1.9, 2.62, 34.14], [-17.47, 5.51, 34.1], [-0.13, 0.6, 32.83], [-19.21, 3.45, 32.7], [-1.15, 4.26, 32.95], [-18.16, 1.53, 32.8], [-1.63, 2.61, 31.5], [-17.81, 5.56, 31.37], [-5.04, 5.63, 42.85], [-4.34, 2.8, 42.85], [-5.65, 3.83, 41.63], [-3.72, 1.01, 41.63], [-6.85, 1.98, 41.89], [-2.52, 4.8, 41.89], [-4.57, 2.43, 40.23], [-4.8, 5.26, 40.24], [-2.37, 0.81, 39.41], [-6.99, 3.63, 39.41], [-3.52, 4.86, 38.61], [-5.85, 2.04, 38.61], [-4.35, 3.23, 37.63], [-5.01, 0.41, 37.63], [-2.51, 5.13, 36.73], [-6.85, 2.31, 36.73], [-3.29, 3.52, 35.63], [-5.99, 0.68, 35.75], [-4.44, 1.82, 34.98], [-5.01, 4.6, 35.01], [-7.18, 3.07, 34.13], [-2.52, 5.49, 34.07], [-4.92, 0.63, 32.42], [-4.11, 3.46, 32.59], [-6.03, 4.4, 32.92], [-3.06, 1.5, 32.73], [-6.64, 2.74, 31.58], [-2.34, 5.48, 31.36], [-10.03, 5.63, 42.85], [-9.34, 2.8, 42.85], [-10.65, 3.83, 41.63], [-8.71, 1.01, 41.63], [-11.85, 1.98, 41.89], [-7.52, 4.8, 41.89], [-9.56, 2.43, 40.23], [-9.79, 5.26, 40.24], [-7.37, 0.81, 39.41], [-11.98, 3.63, 39.41], [-8.51, 4.86, 38.61], [-10.84, 2.04, 38.61], [-9.35, 3.23, 37.63], [-10.0, 0.41, 37.63], [-7.5, 5.13, 36.73], [-11.85, 2.31, 36.73], [-8.42, 3.46, 35.75], [-10.92, 0.67, 35.77], [-9.59, 1.95, 34.81], [-9.81, 4.76, 34.84], [-12.11, 3.15, 34.04], [-7.28, 0.29, 34.17], [-10.06, 0.71, 32.22], [-9.39, 3.51, 32.2], [-11.05, 4.61, 32.93], [-8.17, 1.66, 32.73], [-12.02, 2.52, 31.36], [-7.42, 5.56, 31.6], [-15.02, 5.63, 42.85], [-14.33, 2.8, 42.85], [-15.64, 3.83, 41.63], [-13.71, 1.01, 41.63], [-16.84, 1.98, 41.89], [-12.51, 4.8, 41.89], [-14.56, 2.43, 40.23], [-14.79, 5.26, 40.24], [-12.36, 0.81, 39.41], [-16.98, 3.63, 39.41], [-13.5, 4.86, 38.61], [-15.84, 2.04, 38.61], [-14.34, 3.23, 37.63], [-14.99, 0.41, 37.63], [-12.49, 5.13, 36.73], [-16.84, 2.31, 36.73], [-13.35, 3.53, 35.71], [-16.07, 0.7, 35.61], [-14.38, 1.83, 34.97], [-14.9, 4.69, 34.91], [-16.87, 2.71, 34.07], [-12.2, 0.32, 34.17], [-15.3, 0.62, 32.53], [-14.5, 3.35, 32.38], [-16.35, 4.31, 32.72], [-13.3, 1.59, 32.81], [-16.98, 2.67, 31.32], [-12.77, 5.38, 31.68]], "relaxed_positions_A": [[-13.99, 2.42, 8.21], [-15.99, 1.23, 7.55], [-15.98, 0.01, 9.7], [-13.98, 4.25, 9.8], [-13.98, 2.81, 11.8], [-15.98, 1.39, 11.76], [-15.98, 0.0, 13.78], [-13.98, 4.24, 13.78], [-13.98, 2.82, 15.78], [-15.98, 1.41, 15.78], [-15.98, 0.0, 17.77], [-13.98, 4.24, 17.77], [-13.98, 2.82, 19.77], [-15.98, 1.41, 19.77], [-15.98, 0.0, 21.77], [-13.98, 4.24, 21.77], [-13.98, 2.82, 23.77], [-15.98, 1.41, 23.77], [-15.96, 0.05, 25.81], [-13.99, 4.26, 25.79], [-13.98, 2.93, 27.86], [-15.98, 1.5, 27.82], [-15.88, 0.34, 29.98], [-14.09, 4.25, 29.95], [-9.99, 2.42, 8.21], [-11.99, 1.23, 7.55], [-11.99, 0.01, 9.7], [-9.99, 4.25, 9.8], [-9.99, 2.81, 11.8], [-11.99, 1.39, 11.76], [-11.98, 0.0, 13.78], [-9.99, 4.24, 13.78], [-9.99, 2.82, 15.78], [-11.98, 1.41, 15.78], [-11.98, 0.0, 17.77], [-9.99, 4.24, 17.77], [-9.99, 2.82, 19.77], [-11.98, 1.41, 19.77], [-11.98, 0.0, 21.77], [-9.99, 4.24, 21.77], [-9.99, 2.82, 23.77], [-11.98, 1.41, 23.77], [-12.0, 0.02, 25.77], [-10.0, 4.27, 25.74], [-9.94, 2.87, 27.73], [-11.98, 1.51, 27.73], [-11.73, 0.25, 29.76], [-9.96, 4.18, 29.81], [-6.0, 2.42, 8.21], [-8.0, 1.23, 7.55], [-7.99, 0.01, 9.7], [-6.0, 4.25, 9.8], [-5.99, 2.81, 11.8], [-7.99, 1.39, 11.76], [-7.99, 0.0, 13.78], [-5.99, 4.24, 13.78], [-5.99, 2.82, 15.78], [-7.99, 1.41, 15.78], [-7.99, 0.0, 17.77], [-5.99, 4.24, 17.77], [-5.99, 2.82, 19.77], [-7.99, 1.41, 19.77], [-7.99, 0.0, 21.77], [-5.99, 4.24, 21.77], [-5.99, 2.82, 23.77], [-7.99, 1.41, 23.77], [-7.99, 5.62, 25.73], [-5.99, 4.23, 25.77], [-5.97, 2.76, 27.71], [-7.99, 1.41, 27.7], [-8.18, 5.92, 29.82], [-5.7, 3.77, 29.92], [-2.0, 2.42, 8.21], [-4.0, 1.23, 7.55], [-4.0, 0.01, 9.7], [-2.0, 4.25, 9.8], [-2.0, 2.81, 11.8], [-4.0, 1.39, 11.76], [-3.99, 0.0, 13.78], [-2.0, 4.24, 13.78], [-2.0, 2.82, 15.78], [-3.99, 1.41, 15.78], [-3.99, 0.0, 17.77], [-2.0, 4.24, 17.77], [-2.0, 2.82, 19.77], [-3.99, 1.41, 19.77], [-3.99, 0.0, 21.77], [-2.0, 4.24, 21.77], [-2.0, 2.82, 23.77], [-3.99, 1.41, 23.77], [-3.99, -0.01, 25.76], [-2.0, 4.22, 25.73], [-1.9, 2.73, 27.64], [-3.96, 1.37, 27.77], [-4.19, 0.03, 29.83], [-1.27, 4.01, 29.62], [-17.98, 2.42, 8.21], [-0.01, 1.23, 7.55], [-0.0, 0.01, 9.7], [-17.98, 4.25, 9.8], [-17.98, 2.81, 11.8], [-0.0, 1.39, 11.76], [-19.97, 0.0, 13.78], [-17.98, 4.24, 13.78], [-17.98, 2.82, 15.78], [0.0, 1.41, 15.78], [0.0, 0.0, 17.77], [-17.98, 4.24, 17.77], [-17.98, 2.82, 19.77], [-19.97, 1.41, 19.77], [0.0, 0.0, 21.77], [-17.98, 4.24, 21.77], [-17.98, 2.82, 23.77], [0.0, 1.41, 23.77], [-19.97, 5.6, 25.75], [-17.94, 4.25, 25.74], [-18.05, 2.83, 27.71], [-19.93, 1.29, 27.79], [-0.17, 0.88, 30.31], [-18.72, 3.86, 29.85], [0.0, 5.65, 42.86], [-19.28, 2.83, 42.86], [-0.62, 3.86, 41.63], [-18.66, 1.03, 41.63], [-1.81, 2.0, 41.9], [-17.46, 4.82, 41.9], [-19.51, 2.46, 40.24], [-19.74, 5.28, 40.24], [-17.31, 0.83, 39.41], [-1.95, 3.65, 39.41], [-18.46, 4.89, 38.62], [-0.81, 2.06, 38.62], [-19.29, 3.25, 37.64], [0.03, 0.43, 37.64], [-17.44, 5.16, 36.73], [-1.81, 2.33, 36.73], [-18.23, 3.6, 35.61], [-1.09, 0.76, 35.57], [-19.23, 1.77, 35.18], [-0.09, 4.57, 35.14], [-2.0, 2.76, 34.14], [-17.43, 5.56, 34.11], [-0.12, 0.62, 32.86], [-19.25, 3.46, 32.78], [-1.18, 4.29, 32.92], [-18.18, 1.54, 32.88], [-1.8, 2.59, 31.52], [-17.83, 5.52, 31.39], [-4.99, 5.65, 42.86], [-4.3, 2.83, 42.86], [-5.61, 3.86, 41.63], [-3.68, 1.03, 41.63], [-6.81, 2.0, 41.9], [-2.48, 4.82, 41.9], [-4.52, 2.46, 40.24], [-4.76, 5.28, 40.24], [-2.33, 0.83, 39.41], [-6.95, 3.65, 39.41], [-3.47, 4.89, 38.62], [-5.81, 2.06, 38.62], [-4.31, 3.25, 37.64], [-4.96, 0.43, 37.64], [-2.46, 5.16, 36.73], [-6.81, 2.33, 36.73], [-3.3, 3.48, 35.71], [-5.95, 0.73, 35.76], [-4.52, 1.92, 34.82], [-4.92, 4.67, 35.06], [-7.16, 3.19, 34.09], [-2.5, 5.59, 34.08], [-4.85, 0.51, 32.21], [-4.57, 3.26, 32.21], [-5.85, 4.59, 33.2], [-3.17, 1.54, 32.83], [-7.14, 1.83, 31.47], [-2.3, 5.45, 31.36], [-9.99, 5.65, 42.86], [-9.29, 2.83, 42.86], [-10.6, 3.86, 41.63], [-8.67, 1.03, 41.63], [-11.8, 2.0, 41.9], [-7.47, 4.82, 41.9], [-9.52, 2.46, 40.24], [-9.75, 5.28, 40.24], [-7.32, 0.83, 39.41], [-11.94, 3.65, 39.41], [-8.47, 4.89, 38.62], [-10.8, 2.06, 38.62], [-9.3, 3.25, 37.64], [-9.96, 0.43, 37.64], [-7.46, 5.16, 36.73], [-11.8, 2.33, 36.73], [-8.35, 3.53, 35.77], [-10.85, 0.69, 35.83], [-9.57, 2.07, 34.84], [-9.69, 4.88, 34.82], [-12.18, 3.31, 34.03], [-7.17, 0.41, 34.06], [-9.74, 0.53, 32.08], [-9.73, 3.32, 32.17], [-10.97, 4.73, 33.06], [-8.44, 1.84, 33.05], [-12.13, 2.24, 31.4], [-7.24, 4.56, 31.62], [-14.98, 5.65, 42.86], [-14.29, 2.83, 42.86], [-15.6, 3.86, 41.63], [-13.67, 1.03, 41.63], [-16.8, 2.0, 41.9], [-12.47, 4.82, 41.9], [-14.51, 2.46, 40.24], [-14.74, 5.28, 40.24], [-12.32, 0.83, 39.41], [-16.93, 3.65, 39.41], [-13.46, 4.89, 38.62], [-15.79, 2.06, 38.62], [-14.3, 3.25, 37.64], [-14.95, 0.43, 37.64], [-12.45, 5.16, 36.73], [-16.8, 2.33, 36.73], [-13.35, 3.54, 35.76], [-15.99, 0.68, 35.65], [-14.36, 1.85, 34.94], [-14.83, 4.72, 34.87], [-16.86, 2.77, 34.08], [-12.02, 0.53, 34.16], [-15.3, 0.62, 32.46], [-14.59, 3.33, 32.28], [-16.36, 4.36, 32.7], [-13.4, 1.6, 32.91], [-17.09, 2.62, 31.33], [-12.69, 5.21, 31.84]], "largest_force_eV_per_A": 0.073}, "notes_on_the_results": {"warnings": ["The crystals have begun to react or mix, and the values include that. These atoms have lost at least half of their shortest bonds to their own crystal, and are bonded to the other: 2 Pd of Pd₅B₂ (from B to Ga) and 1 Pd of Pd₅B₂ (from B to As).", "In the joined cell, through much of the slab of Pd₅B₂, some distances between neighbours have changed by about 0.6 Å beyond any strain, so it may no longer have the structure that is named."]}, "run_times": ["structure search with the learned potential PET-MAD and D3 (232 atoms): 937 s on 16 vCPUs (AMD EPYC).", "r²SCAN+rVV10 potentials and edges of a bulk crystal in our DFT code (2 atoms): 9 s on 16 vCPUs (Intel Xeon).", "HSE06 band edges of a bulk crystal in our DFT code (2 atoms): 11 s on 16 vCPUs (Intel Xeon).", "r²SCAN+rVV10 relaxation of a slab in our DFT code, 5 runs (112 to 232 atoms): 174 to 3,568 s each on 16 vCPUs (AMD EPYC, Intel Xeon).", "r²SCAN+rVV10 single point of a slab in our DFT code, 3 runs (232 atoms): 381 to 495 s each on 60 vCPUs (AMD EPYC, Intel Xeon).", "r²SCAN+rVV10 single point of a slab in our DFT code, 4 runs (112 to 120 atoms): 182 to 269 s each on 16 vCPUs (AMD EPYC).", "r²SCAN+rVV10 relaxation of a slab in our DFT code, 2 runs (232 atoms): 1,033 to 1,306 s each on 60 vCPUs (AMD EPYC, Intel Xeon)."]}